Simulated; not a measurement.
{"material": "P-6m2 MoP(0001) on P31c Si₃N₄(10-10)", "family": "metals on semiconductors and insulators", "design": {"substrate": "Si3N4 P31c", "film": "MoP", "fit": 1}, "method": "One abrupt interface between two stoichiometric slabs in vacuum, at 0 K, with the film strained to the substrate. Indices are on the axes of each space group's standard setting. Each crystal was relaxed beforehand in r²SCAN+rVV10 in VASP. The learned potential PET-MAD ranked its faces and endings, and with D3 chose the arrangement, and but for magnetic metals and some other magnets set the film's thinning and inner displacements and each slab's far face, which DFT holds as they are. r²SCAN+rVV10 in our DFT code (PAW, 480 eV, dipole correction) relaxed up to 6 Å on each side of the interface, and the same atoms of each slab alone, for up to three pairs of endings. The values are those of the pair with the highest work of separation less the cost of its two cuts, which is the potential's less what the bare slabs gain in DFT. Band edges are those of the unstrained bulk crystals in HSE06, plus any spin–orbit shift from r²SCAN in VASP, lined up by the atoms' potentials in each slab's middle, and followed to the interface along any field there.", "check_against_measurements": {"summary": "The barriers were compared with published measurements on 249 pairs, whatever face was measured and with a pair's two barriers related by its measured gap, and were 0.45 eV off for electrons and 0.53 for holes (root mean square), with the largest misses on wide gaps. Their differences between two substrates under one metal beat predicting none, though for electrons only narrowly without the gaps of over 5 eV, but those between two metals on one substrate didn't: they were 0.44 eV off against 0.38, though 70% of those measured at 0.2 eV or more had the right sign. The works were compared with those of 62 pairs, mostly from liquid drops on ceramics or glass and then raised by 28% (the median by which the solid metals' calculated surface energies exceed their liquids' measured surface tensions), and were 0.76 J/m² too high on average, most of all on nitrides, SiC and diamond, and their differences were worse than predicting none (1.04 against 0.54 J/m²). The dipole is unchecked. Where two metals' barriers were calculated to differ by 0.65 eV or more, the measured difference was typically a third of that, so a ranking of metals is the calculation's, and may not hold in real contacts. The 25 electron barriers that were calculated at 0.6 eV or less, with 1.5 eV or more for holes, were 0.5 eV too low on average. About a fifth of the library was added after this comparison: most of its magnets, ordered alloys and semimetals, every crystal of over 24 atoms, and those with Pr, Nd or a noble gas. Eleven electron barriers with those metals, seven of them Cr's, were then 0.77 eV off, or 0.43 without Cr on BN, which was 2.2 eV too low. Three more were stopped unfinished.", "properties": {"electron barrier": {"bar": "missed, with an error in a change of substrate of 0.63 eV, against a bar of 0.40 and 1.31 for predicting no change", "least_change_taken_as_resolved": "0.65 eV"}, "hole barrier": {"bar": "missed, with an error in a change of substrate of 0.80 eV, against a bar of 0.40 and 1.71 for predicting no change", "least_change_taken_as_resolved": "0.8 eV"}}, "failed": {"a barrier's change between two metals on one substrate": "an error of 0.44 eV, against a bar of 0.40 and 0.38 for predicting no change", "work of separation": "an error in a change of 1.04 J/m², against a bar of 0.45 and 0.54 for predicting no change"}}, "known_limit": "Against measurements of liquid metals on crystals with a gap, this method's works of separation did worse than predicting no change. They are those of ideal, clean faces, and can be many times the measured ones, above all on diamond, SiC and nitrides.", "warnings": ["Only those faces of Si₃N₄ that have small cells were tried, so it may have one of lower energy.", "Nothing tests how far the two crystals would react in time, or whether this interface could be grown. Other faces, endings or oxygen contents can give very different values."], "caution": "Some of these results are doubtful; see the notes after them.", "substrate": {"formula": "Si3N4", "space_group": "P31c", "lattice_lengths_A": [7.744, 7.744, 5.614], "face": "(10-10)", "cells_in_the_ending": 1, "outer_planes_before_relaxing": "N₂, Si₂N at 0.5 Å, Si at 1.1 Å, Si at 1.7 Å (the cut goes through a plane of N₄, and leaves it partly filled, with N₂)", "on_the_relaxed_bare_face": "each element's outermost atom lies at a depth of 0.0 Å for N and 0.7 Å for Si", "hse06_gap_eV": 6.14, "r2scan_rvv10_gap_without_spin_orbit_coupling_eV": 5.31, "spin_orbit_coupling_included": false, "bare_ionisation_energy_eV": 8.44, "bare_electron_affinity_eV": 2.29}, "film": {"formula": "MoP", "space_group": "P-6m2", "lattice_lengths_A": [3.229, 3.229, 3.18], "face": "(0001)", "cells_in_the_ending": 1, "outer_planes_before_relaxing": "Mo, P at 1.6 Å", "on_the_relaxed_bare_face": "each element's outermost atom lies at a depth of 0.0 Å for Mo and 1.4 Å for P", "note": "The lattice lengths are the unstrained crystal's, and the bare levels the strained film's.", "bare_work_function_eV": 4.24}, "fit": "10 cells of MoP(0001) on 2 of Si₃N₄(10-10), with [10-10] along [0001], in 86.9 Å² and 248 atoms; the film is strained by +0.4% and −4.1% in the plane and +1.2% along its normal", "values": {"electron_barrier_eV": 4.13, "hole_barrier_eV": 2.01, "work_of_separation_J_per_m2": 3.4, "shortest_distance_across_A": 1.94, "interface_dipole_eV": -2.18}, "standard_errors": {}, "definitions": {"electron_barrier_eV": "The substrate's conduction edge less the Fermi level.", "hole_barrier_eV": "The Fermi level less the substrate's valence edge.", "work_of_separation_J_per_m2": "The energy to part the interface into two relaxed slabs, with the film still strained.", "shortest_distance_across_A": "The shortest distance between an atom of the substrate and one of the film.", "interface_dipole_eV": "How far joining raises the film's levels against the substrate's, from where a common vacuum level puts them."}, "search": ["the learned potential PET-MAD, with D3's dispersion, relaxed 64 placings of 4 pairs of endings, and has a work of separation of 3.42 J/m² for this one", "Si₃N₄ ends, before relaxing and in one cell of its face, in N₂, Si₂N at 0.5 Å, Si at 1.1 Å, Si at 1.7 Å (the cut goes through a plane of N₄, and leaves it partly filled, with N₂)", "MoP ends, before relaxing and in one cell of its face, in Mo, P at 1.6 Å"], "other_endings": ["in the same DFT with Si₃N₄ ending in Si, SiN at 0.7 Å, N₄ at 1.2 Å, Si at 1.7 Å (the cut goes through a plane of Si₂, and leaves it partly filled, with Si), which ranks 0.48 J/m² behind: electron barrier 3.93 eV, hole barrier 2.22 eV, dipole −0.20 eV and work of separation 2.70 J/m², with a bare ionisation energy of 6.66 eV for Si₃N₄ and Mo–N nearest across (its joined cell's furthest atom, of Si, moved 1.06 Å; less sure, for states deep in a bare slab's gap)"], "bonding": "shortest distance across 1.94 Å (Mo–N, the film's atom first); contacts within 1.17 times their covalent radii and 0.7 Å of both atoms' shortest: Mo–N 13.8 per nm² at 1.94–2.29 Å, Mo–Si 8.1 per nm² at 2.55–2.80 Å", "structure": {"cell_A": [[5.614, 0.0, 0.0], [0.0, 15.488, 0.0], [0.0, 0.0, 46.08]], "symbols": "N N N Si Si Si Si N N N N N Si Si Si Si N N N N N Si Si Si Si N N N N N N Si Si Si Si N N N N N Si Si Si Si N N N N N Si Si Si Si N N N N N N Si Si Si Si N N N N N Si Si Si Si N N N N N Si Si Si Si N N N N N N Si Si Si Si N N N N N Si Si Si Si N N N N N Si Si Si Si N N N N N N Si Si Si Si N N N N N Si Si Si Si N N N N N Si Si Si Si N N N N N N Si Si Si Si N N N N N Si Si Si Si N N N N N Si Si Si Si N N N P Mo P Mo P Mo P Mo P Mo P Mo P Mo P Mo P Mo P Mo P Mo P Mo P Mo P Mo P Mo P Mo P Mo P Mo P Mo P Mo P Mo P Mo P Mo P Mo P Mo P Mo P Mo P Mo P Mo P Mo P Mo P Mo P Mo P Mo P Mo P Mo P Mo P Mo P Mo P Mo", "substrate_atoms": 168, "positions_from_the_learned_potential_A": [[2.78, 3.97, 7.18], [0.84, 6.24, 6.6], [1.52, 1.29, 6.78], [0.68, 0.01, 7.29], [1.84, 5.33, 7.48], [1.75, 2.57, 7.79], [4.16, 3.57, 8.45], [0.14, 2.8, 8.69], [3.02, 2.41, 8.99], [5.45, 0.0, 8.83], [1.54, 5.55, 9.16], [4.27, 5.07, 9.36], [5.6, 6.18, 9.61], [5.58, 1.43, 9.88], [2.8, 5.23, 10.27], [2.79, 2.24, 10.64], [1.44, 1.18, 10.85], [4.35, 1.65, 11.14], [2.49, 3.85, 11.25], [0.18, 6.54, 11.3], [2.99, 6.52, 11.39], [1.59, 7.45, 11.76], [4.45, 6.43, 12.34], [4.45, 1.63, 12.88], [2.81, 4.09, 12.91], [4.34, 4.9, 13.16], [3.02, 2.45, 13.44], [1.64, 7.74, 13.46], [4.45, 7.74, 13.46], [0.22, 2.45, 13.48], [1.53, 4.9, 13.77], [5.61, 4.09, 14.01], [1.64, 1.63, 14.04], [1.64, 6.43, 14.58], [4.45, 7.43, 15.16], [0.22, 6.5, 15.58], [3.02, 6.54, 15.6], [5.3, 3.87, 15.7], [1.53, 1.69, 15.77], [4.34, 1.16, 16.08], [5.61, 2.3, 16.35], [5.61, 5.22, 16.73], [2.81, 1.35, 16.9], [2.81, 6.17, 17.28], [1.53, 5.03, 17.55], [4.34, 5.56, 17.86], [2.49, 7.74, 17.93], [0.22, 2.66, 18.04], [3.02, 2.63, 18.06], [1.64, 3.56, 18.47], [4.45, 2.56, 19.05], [4.45, 5.5, 19.59], [2.81, 0.22, 19.62], [4.34, 1.03, 19.86], [3.02, 6.32, 20.15], [1.64, 3.87, 20.17], [4.45, 3.87, 20.17], [0.22, 6.32, 20.19], [1.53, 1.03, 20.47], [5.61, 0.22, 20.72], [1.64, 5.5, 20.75], [1.65, 2.56, 21.27], [4.45, 3.55, 21.87], [0.24, 2.63, 22.26], [3.04, 2.63, 22.28], [5.29, 0.01, 22.41], [1.48, 5.53, 22.48], [4.28, 4.99, 22.86], [5.57, 6.15, 23.08], [0.04, 1.36, 23.41], [2.71, 5.18, 23.66], [2.82, 2.27, 23.95], [1.54, 1.13, 24.29], [4.42, 1.82, 24.51], [2.26, 3.78, 24.62], [0.18, 6.47, 24.79], [2.95, 6.49, 24.77], [1.58, 7.44, 25.32], [4.36, 6.51, 25.74], [4.67, 1.78, 26.22], [1.77, 3.39, 26.25], [4.13, 5.43, 27.08], [3.12, 2.39, 26.77], [4.52, 0.09, 26.76], [2.78, 11.72, 7.18], [0.84, 13.99, 6.6], [1.52, 9.03, 6.78], [0.68, 7.75, 7.29], [1.84, 13.07, 7.48], [1.75, 10.31, 7.79], [4.16, 11.32, 8.45], [0.14, 10.54, 8.69], [3.02, 10.15, 8.99], [5.45, 7.74, 8.83], [1.54, 13.3, 9.16], [4.27, 12.81, 9.36], [5.6, 13.92, 9.61], [5.58, 9.18, 9.88], [2.8, 12.98, 10.27], [2.79, 9.98, 10.64], [1.44, 8.93, 10.85], [4.35, 9.4, 11.14], [2.49, 11.59, 11.25], [0.18, 14.29, 11.3], [2.99, 14.26, 11.39], [1.59, 15.2, 11.76], [4.45, 14.17, 12.34], [4.45, 9.37, 12.88], [2.81, 11.84, 12.91], [4.34, 12.64, 13.16], [3.02, 10.2, 13.44], [1.64, 15.49, 13.46], [4.45, 15.49, 13.46], [0.22, 10.2, 13.48], [1.53, 12.64, 13.77], [5.61, 11.84, 14.01], [1.64, 9.37, 14.04], [1.64, 14.17, 14.58], [4.45, 15.17, 15.16], [0.22, 14.24, 15.58], [3.02, 14.28, 15.6], [5.3, 11.62, 15.7], [1.53, 9.43, 15.77], [4.34, 8.9, 16.08], [5.61, 10.05, 16.35], [5.61, 12.97, 16.73], [2.81, 9.09, 16.9], [2.81, 13.92, 17.28], [1.53, 12.77, 17.55], [4.34, 13.3, 17.86], [2.49, 15.49, 17.93], [0.22, 10.41, 18.04], [3.02, 10.37, 18.06], [1.64, 11.3, 18.47], [4.45, 10.3, 19.05], [4.45, 13.24, 19.59], [2.81, 7.97, 19.62], [4.34, 8.77, 19.86], [3.02, 14.07, 20.15], [1.64, 11.62, 20.17], [4.45, 11.62, 20.17], [0.22, 14.07, 20.19], [1.53, 8.77, 20.47], [5.61, 7.97, 20.72], [1.64, 13.24, 20.75], [1.66, 10.3, 21.28], [4.45, 11.3, 21.87], [0.24, 10.37, 22.25], [3.03, 10.4, 22.3], [5.28, 7.73, 22.41], [1.53, 13.35, 22.45], [4.35, 12.79, 22.78], [0.01, 13.93, 23.06], [0.05, 9.1, 23.39], [2.81, 13.03, 23.56], [2.8, 10.06, 24.02], [1.54, 8.87, 24.28], [4.42, 9.56, 24.47], [2.39, 11.68, 24.54], [0.24, 14.25, 24.76], [3.03, 14.3, 24.73], [1.64, 15.17, 25.31], [4.44, 14.2, 25.72], [4.54, 9.56, 26.18], [2.72, 11.84, 26.22], [4.25, 12.73, 26.63], [2.98, 10.18, 26.47], [4.36, 7.91, 26.72], [1.19, 0.9, 39.48], [3.04, 0.9, 37.85], [1.18, 0.9, 36.25], [3.04, 0.9, 34.64], [1.19, 0.9, 33.02], [3.05, 0.9, 31.41], [1.17, 0.95, 29.83], [2.85, 0.78, 28.1], [1.19, 4.0, 39.48], [3.04, 4.0, 37.85], [1.18, 4.0, 36.25], [3.04, 4.0, 34.64], [1.2, 4.0, 33.04], [3.08, 3.98, 31.44], [1.25, 4.03, 29.81], [3.11, 4.03, 28.26], [3.99, 2.45, 39.48], [0.23, 2.45, 37.85], [3.99, 2.45, 36.25], [0.23, 2.45, 34.64], [4.0, 2.44, 33.03], [0.24, 2.46, 31.44], [4.06, 2.41, 29.72], [0.41, 2.52, 28.25], [1.19, 7.09, 39.48], [3.04, 7.09, 37.85], [1.18, 7.1, 36.25], [3.04, 7.1, 34.64], [1.19, 7.11, 33.04], [3.05, 7.1, 31.45], [1.23, 7.1, 29.74], [3.14, 7.0, 28.22], [3.99, 5.54, 39.48], [0.23, 5.54, 37.85], [3.99, 5.55, 36.25], [0.23, 5.55, 34.64], [4.0, 5.54, 33.04], [0.28, 5.56, 31.46], [4.06, 5.56, 29.88], [0.22, 5.52, 28.3], [1.19, 10.19, 39.48], [3.04, 10.19, 37.85], [1.18, 10.19, 36.25], [3.04, 10.2, 34.64], [1.16, 10.2, 33.02], [2.99, 10.19, 31.47], [1.01, 10.21, 29.74], [2.87, 10.17, 28.43], [3.99, 8.64, 39.48], [0.23, 8.64, 37.85], [3.99, 8.65, 36.25], [0.23, 8.65, 34.64], [3.99, 8.66, 33.03], [0.21, 8.64, 31.42], [3.98, 8.63, 29.79], [0.18, 8.51, 28.18], [1.19, 13.29, 39.48], [3.04, 13.29, 37.85], [1.18, 13.29, 36.25], [3.04, 13.29, 34.64], [1.18, 13.29, 33.02], [3.0, 13.3, 31.42], [1.06, 13.28, 29.71], [2.93, 13.26, 28.3], [3.99, 11.74, 39.48], [0.23, 11.74, 37.85], [3.99, 11.74, 36.25], [0.23, 11.74, 34.64], [3.96, 11.75, 33.02], [0.18, 11.75, 31.41], [3.92, 11.73, 29.79], [0.0, 11.85, 28.14], [3.99, 14.84, 39.48], [0.23, 14.84, 37.85], [3.99, 14.84, 36.25], [0.23, 14.84, 34.64], [3.98, 14.83, 33.01], [0.22, 14.85, 31.42], [4.01, 14.84, 29.73], [0.46, 15.01, 28.17]], "relaxed_positions_A": [[2.78, 3.97, 7.18], [0.84, 6.24, 6.6], [1.52, 1.29, 6.78], [0.68, 0.01, 7.29], [1.84, 5.33, 7.48], [1.75, 2.57, 7.79], [4.16, 3.57, 8.45], [0.14, 2.8, 8.69], [3.02, 2.41, 8.99], [5.45, 0.0, 8.83], [1.54, 5.55, 9.16], [4.27, 5.07, 9.36], [5.6, 6.18, 9.61], [5.58, 1.43, 9.88], [2.8, 5.23, 10.27], [2.79, 2.24, 10.64], [1.44, 1.18, 10.85], [4.35, 1.65, 11.14], [2.49, 3.85, 11.25], [0.18, 6.54, 11.3], [2.99, 6.52, 11.39], [1.59, 7.45, 11.76], [4.45, 6.43, 12.34], [4.45, 1.63, 12.88], [2.81, 4.09, 12.91], [4.34, 4.9, 13.16], [3.02, 2.45, 13.44], [1.64, 7.74, 13.46], [4.45, 7.74, 13.46], [0.22, 2.45, 13.48], [1.53, 4.9, 13.77], [5.61, 4.09, 14.01], [1.64, 1.63, 14.04], [1.64, 6.43, 14.58], [4.45, 7.43, 15.16], [0.22, 6.5, 15.58], [3.02, 6.54, 15.6], [5.3, 3.87, 15.7], [1.53, 1.69, 15.77], [4.34, 1.16, 16.08], [5.61, 2.3, 16.35], [5.61, 5.22, 16.73], [2.81, 1.35, 16.9], [2.81, 6.17, 17.28], [1.53, 5.03, 17.55], [4.34, 5.56, 17.86], [2.49, 7.74, 17.93], [0.22, 2.66, 18.04], [3.02, 2.63, 18.06], [1.64, 3.56, 18.47], [4.45, 2.56, 19.05], [4.45, 5.5, 19.59], [2.81, 0.22, 19.62], [4.34, 1.03, 19.86], [3.02, 6.32, 20.15], [1.64, 3.87, 20.17], [4.45, 3.87, 20.17], [0.22, 6.32, 20.19], [1.53, 1.03, 20.47], [5.61, 0.22, 20.72], [1.64, 5.5, 20.75], [1.65, 2.56, 21.28], [4.44, 3.55, 21.88], [0.23, 2.63, 22.27], [3.03, 2.63, 22.3], [5.29, 0.01, 22.4], [1.49, 5.54, 22.49], [4.28, 4.99, 22.87], [5.58, 6.15, 23.09], [0.04, 1.35, 23.42], [2.72, 5.18, 23.68], [2.81, 2.25, 23.98], [1.53, 1.12, 24.33], [4.41, 1.8, 24.52], [2.27, 3.78, 24.65], [0.18, 6.47, 24.8], [2.95, 6.48, 24.8], [1.58, 7.43, 25.34], [4.37, 6.52, 25.77], [4.7, 1.78, 26.24], [1.79, 3.41, 26.28], [4.21, 5.45, 27.14], [3.18, 2.46, 26.76], [4.44, 0.08, 26.76], [2.78, 11.72, 7.18], [0.84, 13.99, 6.6], [1.52, 9.03, 6.78], [0.68, 7.75, 7.29], [1.84, 13.07, 7.48], [1.75, 10.31, 7.79], [4.16, 11.32, 8.45], [0.14, 10.54, 8.69], [3.02, 10.15, 8.99], [5.45, 7.74, 8.83], [1.54, 13.3, 9.16], [4.27, 12.81, 9.36], [5.6, 13.92, 9.61], [5.58, 9.18, 9.88], [2.8, 12.98, 10.27], [2.79, 9.98, 10.64], [1.44, 8.93, 10.85], [4.35, 9.4, 11.14], [2.49, 11.59, 11.25], [0.18, 14.29, 11.3], [2.99, 14.26, 11.39], [1.59, 15.2, 11.76], [4.45, 14.17, 12.34], [4.45, 9.37, 12.88], [2.81, 11.84, 12.91], [4.34, 12.64, 13.16], [3.02, 10.2, 13.44], [1.64, 15.49, 13.46], [4.45, 15.49, 13.46], [0.22, 10.2, 13.48], [1.53, 12.64, 13.77], [5.61, 11.84, 14.01], [1.64, 9.37, 14.04], [1.64, 14.17, 14.58], [4.45, 15.17, 15.16], [0.22, 14.24, 15.58], [3.02, 14.28, 15.6], [5.3, 11.62, 15.7], [1.53, 9.43, 15.77], [4.34, 8.9, 16.08], [5.61, 10.05, 16.35], [5.61, 12.97, 16.73], [2.81, 9.09, 16.9], [2.81, 13.92, 17.28], [1.53, 12.77, 17.55], [4.34, 13.3, 17.86], [2.49, 15.49, 17.93], [0.22, 10.41, 18.04], [3.02, 10.37, 18.06], [1.64, 11.3, 18.47], [4.45, 10.3, 19.05], [4.45, 13.24, 19.59], [2.81, 7.97, 19.62], [4.34, 8.77, 19.86], [3.02, 14.07, 20.15], [1.64, 11.62, 20.17], [4.45, 11.62, 20.17], [0.22, 14.07, 20.19], [1.53, 8.77, 20.47], [5.61, 7.97, 20.72], [1.64, 13.24, 20.75], [1.65, 10.3, 21.28], [4.44, 11.3, 21.87], [0.23, 10.38, 22.25], [3.02, 10.39, 22.3], [5.3, 7.73, 22.42], [1.5, 13.33, 22.46], [4.3, 12.79, 22.78], [-0.03, 13.92, 23.04], [0.04, 9.1, 23.4], [2.76, 13.02, 23.58], [2.8, 10.06, 24.0], [1.54, 8.87, 24.29], [4.42, 9.58, 24.48], [2.37, 11.66, 24.56], [0.16, 14.24, 24.73], [2.94, 14.28, 24.76], [1.53, 15.13, 25.37], [4.37, 14.19, 25.71], [4.57, 9.58, 26.19], [2.68, 11.85, 26.24], [4.24, 12.69, 26.58], [3.02, 10.21, 26.55], [4.38, 7.94, 26.72], [1.29, 0.95, 39.53], [3.14, 0.95, 37.91], [1.29, 0.96, 36.31], [3.14, 0.96, 34.69], [1.3, 0.95, 33.08], [3.15, 0.96, 31.47], [1.33, 0.97, 29.81], [3.17, 1.05, 28.32], [1.29, 4.05, 39.53], [3.14, 4.05, 37.91], [1.29, 4.05, 36.31], [3.14, 4.05, 34.69], [1.3, 4.06, 33.11], [3.15, 4.04, 31.5], [1.34, 4.07, 29.86], [3.22, 4.04, 28.31], [4.1, 2.5, 39.53], [0.33, 2.5, 37.91], [4.09, 2.5, 36.31], [0.33, 2.51, 34.69], [4.11, 2.5, 33.08], [0.37, 2.51, 31.48], [4.19, 2.51, 29.85], [0.43, 2.52, 28.28], [1.29, 7.15, 39.53], [3.14, 7.15, 37.91], [1.29, 7.15, 36.31], [3.14, 7.15, 34.69], [1.29, 7.16, 33.1], [3.13, 7.14, 31.49], [1.32, 7.16, 29.76], [3.26, 7.03, 28.29], [4.1, 5.6, 39.53], [0.33, 5.6, 37.91], [4.09, 5.6, 36.31], [0.33, 5.6, 34.69], [4.11, 5.6, 33.1], [0.39, 5.62, 31.49], [4.15, 5.59, 29.95], [0.28, 5.56, 28.33], [1.29, 10.25, 39.53], [3.14, 10.25, 37.91], [1.29, 10.25, 36.31], [3.14, 10.25, 34.69], [1.27, 10.25, 33.08], [3.09, 10.24, 31.51], [1.15, 10.26, 29.75], [3.09, 10.23, 28.49], [4.1, 8.7, 39.53], [0.33, 8.7, 37.91], [4.09, 8.7, 36.31], [0.33, 8.7, 34.69], [4.1, 8.7, 33.08], [0.34, 8.69, 31.46], [4.09, 8.67, 29.87], [0.18, 8.56, 28.2], [1.29, 13.34, 39.53], [3.14, 13.34, 37.91], [1.29, 13.35, 36.31], [3.14, 13.35, 34.69], [1.28, 13.35, 33.07], [3.09, 13.36, 31.49], [1.21, 13.33, 29.66], [3.22, 13.27, 28.35], [4.1, 11.79, 39.53], [0.33, 11.79, 37.91], [4.09, 11.8, 36.31], [0.33, 11.8, 34.69], [4.09, 11.81, 33.08], [0.33, 11.81, 31.46], [4.06, 11.8, 29.92], [0.03, 11.82, 28.16], [4.1, 14.89, 39.53], [0.33, 14.89, 37.91], [4.09, 14.9, 36.31], [0.33, 14.9, 34.69], [4.11, 14.89, 33.07], [0.36, 14.89, 31.44], [4.12, 14.89, 29.86], [0.38, 15.11, 28.17]], "largest_force_eV_per_A": 0.069}, "notes_on_the_results": {"warnings": ["Si₃N₄'s bare levels, and so the dipole, are those of its partly filled plane, and may be far from a real surface's. So may the line-up, where the crystals hardly bond.", "The joined cell has rearranged, moving an atom of Si in Si₃N₄ by 1.2 Å, and another search could end elsewhere.", "The crystals have begun to react or mix, and the values include that. These atoms have lost at least half of their shortest bonds to their own crystal, and are bonded to the other: 1 N of Si₃N₄ (from Si to Mo).", "Alone, the slab of Si₃N₄ has rearranged, moving an atom of N by 1.2 Å. Its bare levels are that slab's, and the work is measured against it."]}, "run_times": ["structure search with the learned potential PET-MAD and D3 (248 atoms): 1,433 s on 16 vCPUs (AMD EPYC).", "r²SCAN+rVV10 potentials and edges of a bulk crystal in our DFT code (28 atoms): 8 s on 16 vCPUs (AMD EPYC).", "HSE06 band edges of a bulk crystal in our DFT code (28 atoms): 12 s on 16 vCPUs (AMD EPYC).", "r²SCAN+rVV10 relaxation of a slab in our DFT code, 5 runs (80 to 248 atoms): 115 to 1,946 s each on 16 vCPUs (AMD EPYC).", "r²SCAN+rVV10 single point of a slab in our DFT code, 5 runs (80 to 248 atoms): 61 to 435 s each on 16 vCPUs (AMD EPYC)."]}